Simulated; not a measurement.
{"series": "Ions by the loss of SH from Ga(SH)ₙ, in the gas", "what_changes": "the number of SH ligands, n", "about": "These values are gathered from the members' own records, and the series may have further members that aren't given here. A pair of members is compared in the methods that have both. The methods disagree on it if two put it in opposite orders, each by more than any stated margin, and it's otherwise too close to tell if one is within that margin. Signs are counted likewise. A percentage is null where the mean size is within the margin. Agreement between methods doesn't show that they're right.", "quantities": [{"quantity": "the threshold at 0 K of dissociative attachment, with the electron on what is lost, in eV", "methods_and_checks": ["A threshold is the least energy that an electron has to bring for the parts at rest, with no barrier or resonance calculated, and a negative one means that the step gives out energy. Single points in PySCF, in a triple-zeta basis with diffuse functions (quadruple zeta for CCSD(T)), on ωB97X-D3(BJ) structures, with a shared spin–orbit shift and, unless the value is vertical, zero-point energy. A member may never have been made. Each ion has the lowest form that any start reached. Other isomers weren't searched for, and may lie lower. Thresholds of attachment aren't checked against measurements."], "members": [{"member": "e⁻ + Ga(SH) → Ga + SH⁻", "ωB97M-V": 1.27, "PBE0-D3(BJ)": 1.35, "r²SCAN-D4": 1.35, "B2GP-PLYP-D3(BJ)": 1.38, "CCSD(T)": 1.29}, {"member": "e⁻ + Ga(SH)3 → Ga(SH)2 + SH⁻", "ωB97M-V": 1.18, "PBE0-D3(BJ)": 1.21, "r²SCAN-D4": 1.15, "B2GP-PLYP-D3(BJ)": 1.26, "CCSD(T)": 1.24}], "agreement": {"margin": 0.05, "all methods": {"on_each_member's_sign": {"agree": 2, "disagree": 0}, "on_each_pair's_order": {"agree": 0, "disagree": 0, "too_close_to_tell": 1}}, "PBE0-D3(BJ) against ωB97M-V": {"on_each_member's_sign": {"agree": 2, "disagree": 0}, "on_each_pair's_order": {"agree": 1, "disagree": 0}, "mean_difference": 0.055, "mean_absolute_difference_as_percent_of_the_mean_size": 4.5, "mean_absolute_difference_in_changes_between_members_as_percent_of_their_mean_size": 55.6}, "r²SCAN-D4 against ωB97M-V": {"on_each_member's_sign": {"agree": 2, "disagree": 0}, "on_each_pair's_order": {"agree": 1, "disagree": 0}, "mean_difference": 0.025, "mean_absolute_difference_as_percent_of_the_mean_size": 4.5, "mean_absolute_difference_in_changes_between_members_as_percent_of_their_mean_size": 122.2}, "B2GP-PLYP-D3(BJ) against ωB97M-V": {"on_each_member's_sign": {"agree": 2, "disagree": 0}, "on_each_pair's_order": {"agree": 1, "disagree": 0}, "mean_difference": 0.095, "mean_absolute_difference_as_percent_of_the_mean_size": 7.8, "mean_absolute_difference_in_changes_between_members_as_percent_of_their_mean_size": 33.3}, "CCSD(T) against ωB97M-V": {"on_each_member's_sign": {"agree": 2, "disagree": 0}, "on_each_pair's_order": {"agree": 0, "disagree": 0, "too_close_to_tell": 1}, "mean_difference": 0.04, "mean_absolute_difference_as_percent_of_the_mean_size": 3.3, "mean_absolute_difference_in_changes_between_members_as_percent_of_their_mean_size": 44.4}}}]}